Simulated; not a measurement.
{"property": "nucleation of a metal on a surface: a small cluster, flat against heaped", "metal": "Rh", "atoms": 3, "substrate": "monolayer MoS₂", "series": ["Rh clusters on monolayer MoS₂, by the number of atoms", "Clusters of 3 atoms on monolayer MoS₂, by the metal", "Clusters of 3 Rh atoms, by the substrate"], "slab": "It's one free-standing layer. Its cell has 48 atoms.", "method": "Plane-wave PAW DFT, with a dipole correction, a 2×2 k-mesh and 0.03 eV of Gaussian smearing, from which the energies are extrapolated to none. r²SCAN+rVV10 (cutoff 450 eV) chose the structures. PBEsol (420 eV) and rev-vdW-DF2 (420 eV) relaxed those again wherever they give a value, with no wider search. Each of these has its own lattice constant. In the DFT code each final energy had a search for lower electronic states with collinear spins, which doesn't try every magnetic order. There is no spin–orbit, zero-point or thermal term, and no vibrations were calculated. The free atom is in each method's lowest state, which needn't be the real atom's.", "search": "The learned potentials PET-MAD-S v1.6.0 and PET-OMat-S v1.0.0 (with D3) and a third one relaxed 370 random, grown and altered starts, and any that split or came within 4.3 Å of its periodic image was dropped. r²SCAN+rVV10 at 450 eV on a 1×1 k-mesh shifted off Γ began to relax 16 of their low structures, and went on with 5, of which 3 had the full settings. A potential also chose some of the relaxations' steps, but every structure here ends on DFT's own forces (at most 0.06 eV/Å, or 0.08 in the other relaxed methods).", "definitions": "A cluster is heaped if an atom sits on top of others, or stands over 1.2 Å above one and clearly further from the slab, so an upright one counts. Any other is called flat, and can be tilted, puckered or even three-dimensional. Either may be a saddle. One under which a bond of the slab has parted counts apart, as reacted. Reactions, alloying and defects weren't searched for. But for their difference, the energies are of the lower of flat and heaped, and a positive binding is a gain.", "known_errors": "This method missed our own marks against measurements. In r²SCAN+rVV10, dimers' binding on metals had a median error of 47% (0.09 eV; always guessing the measured median gives 34%), too strong in 6 of 14, with the right sign in 10 of 11 changes over 0.1 eV. Lone atoms' binding, nearly all on metals, had a median error of 26% (0.53 eV; always guessing the measured median gives 15%), too strong in 21 of 26, with the right sign in 48 of 62 changes over 0.1 eV. Whether the flat cluster of six is the lower gave the observed wetting in 50 of 59 pairs, and wrongly said 'wets' in 9 and 'does not wet' in 0, while guessing that metals alone are wetted gets 50. No nitride, silica or passivated face was among these. A search of twice the effort from another seed, on 25 random pairs of this sort, ended over 0.1 eV lower for 8 of 129 structures and as much higher for 1 (by at most 1.2 eV, or 11% of that one's binding against free atoms). It found 6 forms that the first hadn't, and missed 3. With a denser mesh (and a metal one layer thicker) or a wider sheet, the binding per atom of 12 clusters of four against free atoms moved by at most 0.09 eV (2%). Heaped less flat moved by at most 0.11 eV (10% of its mean size), but for one case whose new search missed the lowest heap, by 2.0 eV.", "doubts": ["Some of these results are doubtful; see the notes after them."], "energies_eV": {"heaped less flat, for the whole cluster (positive if flat is lower)": {"r²SCAN+rVV10": 0.74, "PBEsol": 1.09, "rev-vdW-DF2": 0.71}, "binding per atom, against lone adatoms": {"r²SCAN+rVV10": 0.54, "PBEsol": 0.6, "rev-vdW-DF2": 0.55}, "binding of the last atom, against a lone adatom": {"r²SCAN+rVV10": 0.94, "PBEsol": 1.03, "rev-vdW-DF2": 0.93}, "energy per atom over the bulk metal": {"r²SCAN+rVV10": 2.28, "PBEsol": 2.23, "rev-vdW-DF2": 2.29}, "binding per atom, against free atoms": {"r²SCAN+rVV10": 3.51, "PBEsol": 4.45, "rev-vdW-DF2": 3.82}}, "agreement_on_the_sign": {"heaped less flat, for the whole cluster (positive if flat is lower)": "all 3 methods agree", "binding per atom, against lone adatoms": "all 3 methods agree"}, "reacted_over_the_lowest_intact_in_r²SCAN+rVV10_eV": -0.7, "structures_in_r²SCAN+rVV10": {"surface_cell_ang": [[12.69, 0.0], [6.34, 10.99]], "flat": {"shape": "planar", "raised_atoms": 0, "distances_between_neighbours_ang": [2.95, 2.95, 2.95], "each_atom's_nearest_in_the_slab_ang": ["S 2.20, S 2.20, S 2.35", "S 2.20, S 2.20, S 2.35", "S 2.20, S 2.20, S 2.35"], "heights_over_the_clean_slab's_highest_atom_but_H_ang": [1.24, 1.24, 1.24], "largest_move_of_a_slab_atom_but_H_ang": 0.18, "bader_charge_e": 0.54, "atoms'_Hirshfeld_moments_muB": [0.7, 0.7, 0.7], "moment_of_the_cell_muB": 3.0, "highest_filled_and_lowest_empty_level_on_the_mesh_from_the_vacuum_eV": [-4.99, -4.64], "binding_within_the_cluster_lifted_off_and_frozen_eV": 3.73, "binding_of_that_frozen_cluster_to_the_slab_eV": 6.81, "distance_to_its_periodic_image_ang": 9.7, "atoms_from_its_middle_ang": ["Rh 1.47 0.85 0.00", "Rh 0.00 -1.70 0.00", "Rh -1.47 0.85 0.00"], "nearest_slab_atoms_ang": ["S 1.73 -1.00 -1.17", "S 0.00 1.99 -1.17", "S -1.72 -1.00 -1.17", "S 3.22 1.86 -1.20", "S 0.00 -3.72 -1.20", "S -3.22 1.86 -1.20", "Mo 1.61 0.93 -2.77", "Mo -1.61 0.93 -2.77", "Mo 0.00 -1.86 -2.77"]}, "heaped": {"shape": "planar", "raised_atoms": 1, "distances_between_neighbours_ang": [2.5, 2.5, 2.81], "each_atom's_nearest_in_the_slab_ang": ["S 2.15, S 2.34, S 2.35", "S 3.06", "S 2.15, S 2.34, S 2.35"], "heights_over_the_clean_slab's_highest_atom_but_H_ang": [1.28, 2.99, 1.28], "largest_move_of_a_slab_atom_but_H_ang": 0.12, "bader_charge_e": 0.41, "atoms'_Hirshfeld_moments_muB": [0.5, 1.7, 0.4], "moment_of_the_cell_muB": 3.0, "highest_filled_and_lowest_empty_level_on_the_mesh_from_the_vacuum_eV": [-4.79, -4.31], "binding_within_the_cluster_lifted_off_and_frozen_eV": 5.19, "binding_of_that_frozen_cluster_to_the_slab_eV": 4.6, "distance_to_its_periodic_image_ang": 9.9, "atoms_from_its_middle_ang": ["Rh -0.36 1.41 -0.57", "Rh -0.68 -0.39 1.14", "Rh 1.04 -1.02 -0.57"], "nearest_slab_atoms_ang": ["S -0.46 -0.27 -1.91", "S 1.21 -3.01 -1.79", "S -2.00 2.56 -1.79", "S 2.86 -0.20 -1.80", "S 1.26 2.57 -1.80", "Mo 1.23 -1.15 -3.41", "Mo -0.38 1.64 -3.41"]}, "reacted": {"shape": "planar", "distances_between_neighbours_ang": [2.53, 2.58, 2.7], "each_atom's_nearest_in_the_slab_ang": ["S 2.21, S 2.25, S 2.28", "S 2.17, S 2.25, S 2.36", "S 2.31"], "heights_over_the_clean_slab's_highest_atom_but_H_ang": [1.37, 1.37, 0.41], "slab_bonds_parted": {"Mo–S": 3}, "largest_move_of_a_slab_atom_but_H_ang": 2.64, "bader_charge_e": 0.54, "atoms'_Hirshfeld_moments_muB": [0.1, 0.3, 0.6], "moment_of_the_cell_muB": 1.0, "highest_filled_and_lowest_empty_level_on_the_mesh_from_the_vacuum_eV": [-5.4, -4.83], "distance_to_its_periodic_image_ang": 10.5, "atoms_from_its_middle_ang": ["Rh -1.41 0.12 0.32", "Rh 0.68 -1.32 0.32", "Rh 0.73 1.20 -0.64"], "nearest_slab_atoms_ang": ["S 2.22 -1.72 -1.15", "S -2.86 1.07 -1.06", "S 0.42 0.55 1.56", "S -1.26 -1.80 -0.92", "Mo 0.48 2.81 -2.75", "Mo 2.08 0.09 -2.71", "S 2.02 3.63 -1.13", "Mo -1.10 0.10 -2.50", "S 3.59 1.00 -1.12", "S -1.09 3.67 -1.15", "Mo 0.48 -2.65 -2.54"]}}, "lone_adatom": {"binding_against_the_free_atom_eV": {"r²SCAN+rVV10": 2.98, "PBEsol": 3.85, "rev-vdW-DF2": 3.28}, "in_r²SCAN+rVV10": {"each_atom's_nearest_in_the_slab_ang": ["S 2.24, S 2.24, S 2.26"], "heights_over_the_clean_slab's_highest_atom_but_H_ang": [1.21], "largest_move_of_a_slab_atom_but_H_ang": 0.14, "bader_charge_e": 0.28, "atoms'_Hirshfeld_moments_muB": [0.7], "moment_of_the_cell_muB": 1.0, "highest_filled_and_lowest_empty_level_on_the_mesh_from_the_vacuum_eV": [-5.25, -4.92]}}, "free_atom's_unpaired_electrons": {"r²SCAN+rVV10": 3.0, "PBEsol": 3.0, "rev-vdW-DF2": 3.0, "HSE06+D3(BJ)": 3.0}, "bulk_metal_cohesive_energy_eV": {"r²SCAN+rVV10": 5.79, "PBEsol": 6.68, "rev-vdW-DF2": 6.11}, "clean_slab_in_r²SCAN+rVV10": {"band_edges_from_the_vacuum_on_a_3x3_mesh_through_Gamma_eV": [-6.16, -4.39]}, "other_runs": "Those of the lone adatom, the clean slab and the other references are in this pair's record of two atoms, and each smaller cluster's in its own.", "notes_on_the_results": {"doubts": ["With 3 Rh a reacted structure lies lower in r²SCAN+rVV10, so the intact ones that the energies use are only metastable."]}, "run_times": ["relaxations with a learned potential, and not DFT, 4 runs (51 atoms): 1 to 12 s each on one shared H100.", "search for a cluster's structures on the learned potential PET-MAD-S v1.6.0 (51 atoms): 211 s on 8 vCPUs (AMD EPYC).", "search for a cluster's structures on the learned potential PET-OMat-S v1.0.0 (51 atoms): 134 s on 8 vCPUs (AMD EPYC).", "r²SCAN+rVV10 points of a first look at a cluster, in the DFT code, 9 runs (51 atoms): 72 to 909 s each on 8 vCPUs (AMD EPYC, Intel Xeon).", "r²SCAN+rVV10 points of a first look at a cluster (first steps chosen on PET-MAD-S v1.6.0, corrected to them), in the DFT code, 3 runs (51 atoms): 163 to 220 s each on 8 vCPUs (AMD EPYC, Intel Xeon).", "r²SCAN+rVV10 points of a first look at a cluster (first steps chosen on PET-OMat-S v1.0.0, corrected to them), in the DFT code, 4 runs (51 atoms): 129 to 345 s each on 8 vCPUs (AMD EPYC, Intel Xeon).", "r²SCAN+rVV10 points that relax a cluster (first steps chosen on PET-OMat-S v1.0.0, corrected to them), in the DFT code, 3 runs (51 atoms): 42 to 87 s each on 8 vCPUs (AMD EPYC, Intel Xeon).", "r²SCAN+rVV10 points that relax a cluster (first steps chosen on PET-MAD-S v1.6.0, corrected to them), in the DFT code (51 atoms): 46 s on 8 vCPUs (AMD EPYC).", "r²SCAN+rVV10 points that relax a cluster, in the DFT code (51 atoms): 129 s on 8 vCPUs (AMD EPYC).", "r²SCAN+rVV10 points that relax a cluster, with the search for lower states (first steps chosen on PET-OMat-S v1.0.0, corrected to them), in the DFT code, 3 runs (51 atoms): 235 to 853 s each on 16 vCPUs (Intel Xeon).", "PBEsol points that relax a cluster, with the search for lower states (first steps chosen on PET-OMat-S v1.0.0, corrected to them), in the DFT code, 2 runs (51 atoms): 127 to 187 s each on 16 vCPUs (Intel Xeon).", "rev-vdW-DF2 points that relax a cluster, with the search for lower states (first steps chosen on PET-OMat-S v1.0.0, corrected to them), in the DFT code, 2 runs (51 atoms): 97 to 247 s each on 16 vCPUs (AMD EPYC, Intel Xeon).", "r²SCAN+rVV10 single points of a cluster lifted off its slab, with the search for lower states, in the DFT code, 2 runs (3 atoms): 192 to 591 s each on 8 vCPUs (AMD EPYC, Intel Xeon)."]}